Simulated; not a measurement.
{"formula": "AcSI", "space_group": "R-3m", "property": "phonon spectrum", "method": {"name": "harmonic phonons by finite displacements in r²SCAN+rVV10", "program": "Our DFT code for the forces and phonopy 4.13 for the interpolation, with our own scripts for the force constants and sums", "known_error": "In our tests of r²SCAN on insulators without moments, the highest optical frequency at Γ, without any longitudinal shift, was typically 1.3% from the measured one (91 crystals) and the entropy at 298 K 1.2% (62), with nine in ten within about 6 and 4%, but one soft polar mode was 30% too low."}, "notes": ["The force constants are from frozen waves at 4 distinct wavevectors, on a superlattice that is at least 9 Å across.", "The LO–TO splitting is from Born charges and ε∞ found by perturbation theory in our DFT code with r²SCAN.", "The optical frequencies at Γ are without the shift of the longitudinal modes.", "The sums over the modes are given whether or not the crystal survives to each temperature, and leave out anharmonicity and thermal expansion.", "An instability between the calculated wavevectors could be missed, as could a weak one to a uniform strain.", "The Debye temperature is that of a Debye spectrum with the same mean frequency, and can lie far from the usual one, which rests on the sound waves.", "The dispersion's lines are in the reciprocal axes of the conventional cell, and run from Γ up to the wave that doubles the primitive cell. A point with * is interpolated, which is least sure for the lowest branches, and can make a real mode imaginary. At ζ = 0 the longitudinal modes have their shift for that direction. On a superlattice under 10 Å across, a low mode with * can be off by half or more, as one was in our test of HfVGe.", "Wavevectors q are in the reciprocal axes of the conventional cell.", "The vibrations are calculated without spin–orbit coupling, which can shift them with such heavy atoms.", "The remaining notes are on the crystal's structure and ground state.", "The gap in r²SCAN+rVV10 is typically 20 to 30% too narrow, by our tests."], "caution": "Some of these results are doubtful; see the notes after them.", "structure": {"cell": {"a": 4.888, "c": 33.155}, "sites": [["Ac", "6c", 0, 0, 0.1098], ["S", "6c", 0, 0, 0.1995], ["I", "6c", 0, 0, 0.3821]], "relaxed_in": "r²SCAN+rVV10", "starting_structure": "a guess, made by putting other elements into another crystal's structure, and relaxing or resizing it with learned potentials"}, "values": {"has_imaginary_modes": false, "highest_frequency_cm-1": 283, "optical_frequencies_at_gamma_cm-1": [43, 43, 69, 74, 74, 79, 79, 94, 123, 223, 223, 233, 245, 245, 247], "highest_longitudinal_frequency_at_gamma_cm-1": 279, "frequencies_at_zone_boundary_cm-1": {"q = (0, 0, 3/2)": [13, 13, 21, 40, 40, 61, 76, 76, 78, 78, 105, 122, 223, 223, 233, 245, 245, 274], "q = (0, 1/2, 1)": [44, 45, 57, 58, 67, 75, 76, 77, 79, 82, 115, 125, 199, 205, 209, 248, 263, 275], "q = (1/2, 0, 1/2)": [45, 45, 55, 56, 70, 72, 74, 76, 79, 87, 117, 123, 199, 205, 209, 248, 262, 276]}, "dispersion_cm-1": {"(ζ, 0, 0)": {"ζ = 0": [0, 0, 0, 43, 43, 69, 74, 79, 79, 86, 94, 123, 223, 233, 245, 245, 247, 279], "ζ = 3/8*": [41, 43, 55, 58, 67, 70, 72, 75, 82, 93, 111, 118, 204, 208, 211, 248, 263, 278], "ζ = 3/4*": [28, 34, 51, 52, 64, 66, 70, 77, 86, 90, 104, 112, 214, 216, 216, 247, 266, 278], "ζ = 9/8*": [19, 21, 32, 44, 51, 64, 75, 77, 81, 83, 103, 116, 220, 221, 233, 245, 258, 275], "ζ = 3/2": [44, 45, 57, 58, 67, 75, 76, 77, 79, 82, 115, 125, 199, 205, 209, 248, 263, 275]}, "(ζ, ζ, 0)": {"ζ = 0": [0, 0, 0, 43, 43, 69, 74, 79, 79, 86, 94, 123, 223, 233, 245, 245, 247, 279], "ζ = 1/6*": [33, 43, 56, 58, 63, 64, 70, 78, 86, 100, 102, 107, 210, 212, 217, 246, 265, 279], "ζ = 1/4*": [42, 56, 60, 65, 70, 72, 75, 76, 82, 97, 107, 111, 199, 201, 218, 251, 262, 270], "ζ = 1/3*": [48, 51, 65, 65, 73, 74, 76, 78, 89, 101, 106, 106, 195, 195, 221, 257, 258, 263], "ζ = 1/2": [44, 45, 57, 58, 67, 75, 76, 77, 79, 82, 115, 125, 199, 205, 209, 248, 263, 275]}, "(0, 0, ζ)": {"ζ = 0": [0, 0, 0, 43, 43, 69, 74, 74, 79, 79, 101, 123, 223, 223, 233, 245, 245, 274], "ζ = 3/8*": [5, 5, 7, 42, 42, 68, 74, 74, 79, 79, 101, 123, 223, 223, 233, 245, 245, 274], "ζ = 3/4*": [9, 9, 14, 41, 41, 65, 75, 75, 79, 79, 103, 123, 223, 223, 233, 245, 245, 274], "ζ = 9/8*": [11, 11, 19, 40, 40, 62, 76, 76, 78, 78, 104, 122, 223, 223, 233, 245, 245, 274], "ζ = 3/2": [13, 13, 21, 40, 40, 61, 76, 76, 78, 78, 105, 122, 223, 223, 233, 245, 245, 274]}}, "density_of_states": {"bin_width_cm-1": 20, "percent_of_modes": [1, 4, 15, 25, 11, 10, 1, 0, 0, 3, 12, 2, 7, 10, 1]}, "mean_frequency_cm-1": 127, "mean_frequency_by_element_cm-1": {"Ac": 85, "S": 227, "I": 70}, "debye_temperature_of_the_mean_frequency_K": 244, "widest_gap_cm-1": 70, "branch_groups": [{"branches": 12, "range_cm-1": [0, 125], "kinetic_energy_percent": {"I": 50, "Ac": 47}}, {"branches": 6, "range_cm-1": [195, 283], "kinetic_energy_percent": {"S": 95}}], "zero_point_energy_meV_per_atom": 23.6, "vibrational_free_energy_meV_per_atom": {"50 K": 22, "100 K": 15, "200 K": -13, "298 K": -52, "600 K": -216, "1000 K": -494}, "vibrational_entropy_J_per_K_mol_atoms": {"50 K": 8.4, "100 K": 19.1, "200 K": 33.6, "298 K": 43.0, "600 K": 60.0, "1000 K": 72.7}, "isochoric_heat_capacity_J_per_K_mol_atoms": {"50 K": 12.1, "100 K": 18.6, "200 K": 22.8, "298 K": 23.9, "600 K": 24.7, "1000 K": 24.8}, "isochoric_specific_heat_at_298_K_J_per_g_K": 0.186, "mean_on_site_force_constant_N_per_m": {"Ac": 122, "S": 102, "I": 40}, "rms_displacement_along_one_axis_at_298_K_Å": {"Ac": 0.106, "S": 0.109, "I": 0.131}, "rms_displacement_along_one_axis_at_0_K_Å": {"Ac": 0.034, "S": 0.052, "I": 0.046}, "rms_displacement_by_axis_at_298_K_Å": {"Ac": {"c": 0.119, "perpendicular to c": 0.098}, "S": {"c": 0.122, "perpendicular to c": 0.102}, "I": {"c": 0.123, "perpendicular to c": 0.135}}}, "ground_state": {"method": "r²SCAN+rVV10", "program": "our DFT code", "energy_above_hull_meV_per_atom": 20, "magnetic_order": "none"}, "repeats": [{"of": "harmonic phonons", "report": ["VASP repeated the harmonic phonons with r²SCAN+rVV10, on our DFT code's structure, at all its wavevectors. The Born charges and ε∞ are our DFT code's.", "Stability of the harmonic phonons in r²SCAN+rVV10: no mode is imaginary at the wavevectors that were calculated, and the interpolation finds none between them, though it can miss a weak instability to a uniform strain.", "At Γ the optical modes are at 43 (×2), 69, 74 (×2), 79 (×2), 94, 123, 223 (×2), 233, 245 (×2) and 247 cm⁻¹. That is without the field of a longitudinal wave, with which the highest is 279 cm⁻¹. The whole spectrum's top is 283 cm⁻¹.", "On the zone's boundary, where a wave doubles the cell, the lowest mode at each point is 13 cm⁻¹ at q = (0, 0, 3/2), 44 cm⁻¹ at q = (0, 1/2, 1) and 45 cm⁻¹ at q = (1/2, 0, 1/2). The softest has 63% of its kinetic energy on Ac and 29% on I, and moves the atoms mostly perpendicular to c. Here q is in the reciprocal axes of the conventional cell.", "Branches, with each element's share of their kinetic energy: 12 from 0 to 125 cm⁻¹ (50% I, 47% Ac); 6 from 195 to 283 cm⁻¹ (95% S). The gap between them is 70 cm⁻¹ wide, and the frequency of its upper edge is 1.56 times that of its lower edge.", "The mean frequency is 127 cm⁻¹. By element it is 85 for Ac, 227 for S and 70 for I. At 298 K the root-mean-square displacement along one axis, averaged over all directions, is 0.106 Å for Ac, 0.109 Å for S and 0.131 Å for I. The displacements are rough, since they rest on long waves that slide layers, chains or molecules past one another.", "The zero-point energy is 23.6 meV per atom, and the vibrational free energy, with it, is −52 meV per atom at 298 K, −216 at 600 K and −494 at 1000 K. At 298 K the entropy is 43.0 and the heat capacity at constant volume 23.9 J/(K·mol of atoms), which is 96% of 3R. These leave out anharmonicity and thermal expansion.", "For this check both codes moved the atoms by about 0.025 Å, and not the first run's 0.003, so our test by energy that the electrons kept their state is looser. VASP's energy at rest isn't tested, since the codes' energies can't be compared.", "VASP repeated the forces on our DFT code's structure."], "run_times": {"this_calculation": ["Our DFT code, r²SCAN+rVV10 single point, 6 runs (6 atoms, 128 k-points): 3.9 min each on 4 vCPUs (Intel Xeon), summing to 23 min.", "Our DFT code, r²SCAN+rVV10 single point, 16 runs (12 atoms, 64 k-points): 1.7 to 4.2 min each on 16 vCPUs, summing to 50 min.", "phonopy, phonon spectrum and thermal properties from given force constants (6 atoms): 1 s on 4 vCPUs (AMD EPYC)."]}}], "notes_on_the_results": {"notes": ["The zone's boundary is listed only where a wave doubles the cell. The softest mode there has 62% of its kinetic energy on Ac and 29% on I, and moves the atoms mostly perpendicular to c.", "The displacements are rough, since they rest on long waves that slide layers, chains or molecules past one another.", "The remaining notes are on the crystal's structure and ground state.", "The crystal lies 20 meV per atom above another structure of this formula, one built by analogy with a form of LaSI, in space group Pbca."]}, "run_times": {"this_property": ["Our DFT code, r²SCAN+rVV10 single point, 7 runs (6 atoms, 128 k-points): 73 s to 7.0 min each on 4 vCPUs (Intel Xeon), summing to 43 min.", "Our DFT code, r²SCAN+rVV10 single point, 16 runs (12 atoms, 64 k-points): 85 s to 4.7 min each on 16 vCPUs, summing to 47 min.", "Our DFT code, r²SCAN DFPT permittivity and Born charges with their ground state (6 atoms, 49 k-points, 64-point k-mesh for the field's response in a reduced basis, 480-point k-mesh for the sum of the electric susceptibility): 8.1 min on 4 vCPUs (Intel Xeon).", "phonopy, phonon spectrum and thermal properties from given force constants (6 atoms): 2 s on 4 vCPUs (AMD EPYC).", "phonopy, phonon density of states from given force constants (6 atoms): 2 s on 4 vCPUs (AMD EPYC).", "phonopy, phonon dispersion from given force constants (6 atoms): 2 s on 4 vCPUs (AMD EPYC).", "Together these used 16 vCPU-hours."]}}